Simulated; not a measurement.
{"material": "Fd-3m Ge(110) on R-3m Ba₃V₂O₈(01-12)", "family": "junctions of semiconductors and insulators", "design": {"substrate": "Ba3V2O8", "film": "Ge", "fit": 1}, "method": "One abrupt interface between two stoichiometric slabs in vacuum, at 0 K, with the film strained to the substrate. Indices are on the axes of each space group's standard setting. Each crystal was relaxed beforehand in r²SCAN+rVV10 in VASP. The learned potential PET-MAD ranked its faces and endings, and with D3 chose the arrangement, and but for magnetic metals and some other magnets set the film's thinning and inner displacements and each slab's far face, which DFT holds as they are. r²SCAN+rVV10 in our DFT code (PAW, 480 eV, dipole correction) relaxed up to 6 Å on each side of the interface, and the same atoms of each slab alone, for up to three pairs of endings. The values are those of the pair with the highest work of separation less the cost of its two cuts, which is the potential's less what the bare slabs gain in DFT. Band edges are those of the unstrained bulk crystals in HSE06, plus any spin–orbit shift from r²SCAN in VASP, lined up by the atoms' potentials in each slab's middle, and followed to the interface along any field there.", "check_against_measurements": {"summary": "The valence offsets were compared with published measurements on 103 pairs, whatever face was measured, and the conduction offsets on 40, many of them derived from measured gaps. They were 0.91 and 0.93 eV off (root mean square). Half of the valence offsets were within 0.38 eV, but 19 missed by over 1 eV, and the worst by 3.9 eV. Sorted afterwards, those with a face that is said to be made neutral by a partly filled plane, or with a warning of a field, did no better than predicting no change, and those with a gap of over 6 eV were about 1.2 eV off. The work and the dipole are unchecked. About a fifth of the library was added after this comparison: most of its magnets, ordered alloys and semimetals, every crystal of over 24 atoms, and those with Pr, Nd or a noble gas.", "properties": {"valence offset": {"bar": "missed, with a mean error in a change of 0.92 eV, against a bar of 0.35 and 1.76 for predicting no change", "least_change_taken_as_resolved": "0.95 eV"}, "conduction offset": {"bar": "missed, with a mean error in a change of 0.70 eV, against a bar of 0.35 and 1.42 for predicting no change", "least_change_taken_as_resolved": "0.95 eV"}}}, "known_limit": "Our DFT code often warns that a k-mesh, which is shifted off Γ, lacks the crystal's symmetry. For 107 bulk crystals with that warning, the HSE06 gaps were within 0.1 eV of VASP's. Its effect on the slabs is untested.", "warnings": ["Nothing tests how far the two crystals would react in time, or whether this interface could be grown. Other faces, endings or oxygen contents can give very different values."], "caution": "Some of these results are doubtful; see the notes after them.", "substrate": {"formula": "Ba3V2O8", "space_group": "R-3m", "lattice_lengths_A": [5.751, 5.751, 21.286], "face": "(01-12)", "cells_in_the_ending": 1, "outer_planes_before_relaxing": "BaO, O at 0.5 Å, V at 1.2 Å, BaO₄ at 2.1 Å", "on_the_relaxed_bare_face": "each element's outermost atom lies at a depth of 0.0 Å for O, 0.5 Å for Ba and 1.3 Å for V", "hse06_gap_eV": 5.34, "r2scan_rvv10_gap_without_spin_orbit_coupling_eV": 4.16, "spin_orbit_coupling_included": true, "bare_ionisation_energy_eV": 6.83, "bare_electron_affinity_eV": 1.49}, "film": {"formula": "Ge", "space_group": "Fd-3m", "lattice_lengths_A": [5.658, 5.658, 5.658], "face": "(110)", "cells_in_the_ending": 1, "outer_planes_before_relaxing": "Ge₂, Ge₂ at 2.0 Å", "note": "The lattice lengths are the unstrained crystal's, and the bare levels the strained film's.", "hse06_gap_eV": 0.67, "r2scan_rvv10_gap_without_spin_orbit_coupling_eV": 0.44, "spin_orbit_coupling_included": true, "bare_ionisation_energy_eV": 4.75, "bare_electron_affinity_eV": 4.08}, "fit": "2 cells of Ge(110) on 1 of Ba₃V₂O₈(01-12), with [001] along [2-1-10], in 45.0 Å² and 100 atoms; the film is strained by +1.6% and −2.1% in the plane and +0.0% along its normal", "values": {"valence_offset_eV": 4.26, "conduction_offset_eV": -0.41, "work_of_separation_J_per_m2": 0.8, "shortest_distance_across_A": 2.0, "interface_dipole_eV": 2.17, "alignment": "straddling (type I), with the lower conduction edge in Ge and the higher valence edge in Ge"}, "standard_errors": {}, "definitions": {"valence_offset_eV": "The film's valence edge less the substrate's.", "conduction_offset_eV": "The film's conduction edge less the substrate's.", "work_of_separation_J_per_m2": "The energy to part the interface into two relaxed slabs, with the film still strained.", "shortest_distance_across_A": "The shortest distance between an atom of the substrate and one of the film.", "interface_dipole_eV": "How far joining raises the film's levels against the substrate's, from where a common vacuum level puts them."}, "search": ["the learned potential PET-MAD, with D3's dispersion, relaxed 32 placings, and has a work of separation of 0.89 J/m² for this one", "Ba₃V₂O₈ ends, before relaxing and in one cell of its face, in BaO, O at 0.5 Å, V at 1.2 Å, BaO₄ at 2.1 Å", "Ge ends, before relaxing and in one cell of its face, in Ge₂, Ge₂ at 2.0 Å", "the far face of Ge, away from the interface, is capped with hydrogen, which the count of atoms includes"], "other_endings": [], "bonding": "shortest distance across 2.00 Å (Ge–O, the film's atom first); contacts within 1.17 times their covalent radii and 0.7 Å of both atoms' shortest: Ge–O 4.4 per nm² at 2.00–2.02 Å, Ge–Ba 4.4 per nm² at 3.11–3.17 Å", "structure": {"cell_A": [[5.751, 0.0, 0.0], [0.0, 7.834, 0.0], [0.0, 0.0, 53.76]], "symbols": "O Ba O V O O Ba O O V O Ba O O Ba O V O O Ba O O V O Ba O O Ba O V O O Ba O O V O Ba O O Ba O V O O Ba O O V O Ba O Ge Ge Ge Ge Ge Ge Ge Ge Ge Ge Ge Ge Ge Ge Ge Ge Ge Ge Ge Ge Ge Ge H H Ge Ge Ge Ge Ge Ge Ge Ge Ge Ge Ge Ge Ge Ge Ge Ge Ge Ge Ge Ge Ge Ge H H", "substrate_atoms": 52, "positions_from_the_learned_potential_A": [[5.74, 6.18, 6.51], [2.87, 5.49, 7.07], [5.72, 1.03, 7.31], [5.74, 7.28, 7.8], [1.46, 3.85, 8.61], [4.29, 3.85, 8.61], [2.88, 1.53, 8.84], [4.3, 7.01, 8.77], [1.45, 7.02, 8.74], [0.0, 3.64, 9.48], [0.0, 2.11, 10.24], [2.88, 5.39, 10.59], [5.75, 4.82, 10.73], [2.87, 0.28, 11.16], [0.0, 7.56, 11.32], [2.88, 3.01, 11.66], [2.88, 1.48, 12.38], [4.27, 5.93, 13.08], [1.48, 5.93, 13.08], [0.0, 3.61, 13.22], [1.48, 1.3, 13.36], [4.27, 1.3, 13.36], [2.88, 5.74, 14.06], [2.88, 4.2, 14.78], [5.75, 7.49, 15.07], [2.88, 6.95, 15.27], [0.0, 2.38, 15.68], [2.88, 1.84, 15.88], [0.0, 5.14, 16.17], [0.0, 3.59, 16.9], [1.4, 0.2, 17.59], [4.35, 0.2, 17.59], [2.88, 5.72, 17.73], [4.35, 3.41, 17.87], [1.4, 3.41, 17.87], [0.0, 0.02, 18.57], [5.74, 6.31, 19.29], [2.88, 1.74, 19.58], [0.01, 1.2, 19.83], [2.87, 4.48, 20.16], [5.74, 3.95, 20.27], [2.83, 7.25, 20.75], [2.86, 5.67, 21.39], [4.24, 2.16, 22.25], [1.53, 2.09, 22.5], [0.0, 7.7, 22.21], [1.4, 5.43, 22.26], [4.32, 5.48, 22.25], [2.98, 2.01, 23.38], [3.25, 0.53, 24.29], [5.7, 3.96, 23.82], [3.15, 3.39, 24.46], [2.7, 0.06, 46.0], [1.29, 5.94, 46.0], [5.6, 5.94, 44.03], [4.14, 0.06, 44.04], [2.72, 0.06, 42.04], [1.27, 5.94, 42.04], [5.6, 5.93, 40.04], [4.14, 0.06, 40.04], [2.72, 0.06, 38.04], [1.27, 5.93, 38.04], [5.6, 5.93, 36.04], [4.14, 0.06, 36.04], [2.72, 0.06, 34.04], [1.27, 5.93, 34.04], [5.6, 5.93, 32.04], [4.14, 0.06, 32.04], [2.73, 0.03, 30.02], [1.24, 5.93, 30.02], [5.69, 5.95, 27.93], [4.18, 0.04, 28.04], [2.62, 0.17, 26.12], [1.2, 6.06, 25.8], [3.59, 0.06, 47.25], [0.4, 5.94, 47.25], [2.7, 3.98, 46.0], [1.29, 2.02, 46.0], [5.6, 2.02, 44.03], [4.14, 3.98, 44.04], [2.72, 3.98, 42.04], [1.27, 2.02, 42.04], [5.6, 2.02, 40.04], [4.14, 3.97, 40.04], [2.72, 3.97, 38.04], [1.27, 2.02, 38.04], [5.6, 2.02, 36.04], [4.14, 3.97, 36.04], [2.72, 3.97, 34.04], [1.27, 2.02, 34.04], [5.6, 2.02, 32.04], [4.14, 3.97, 32.04], [2.74, 4.01, 30.01], [1.31, 2.02, 30.09], [5.57, 2.0, 28.17], [4.19, 4.0, 28.02], [2.45, 3.9, 26.23], [0.95, 1.92, 26.08], [3.59, 3.98, 47.25], [0.4, 2.02, 47.25]], "relaxed_positions_A": [[5.74, 6.18, 6.51], [2.87, 5.49, 7.07], [5.72, 1.03, 7.31], [5.74, 7.28, 7.8], [1.46, 3.85, 8.61], [4.29, 3.85, 8.61], [2.88, 1.53, 8.84], [4.3, 7.01, 8.77], [1.45, 7.02, 8.74], [0.0, 3.64, 9.48], [0.0, 2.11, 10.24], [2.88, 5.39, 10.59], [5.75, 4.82, 10.73], [2.87, 0.28, 11.16], [0.0, 7.56, 11.32], [2.88, 3.01, 11.66], [2.88, 1.48, 12.38], [4.27, 5.93, 13.08], [1.48, 5.93, 13.08], [0.0, 3.61, 13.22], [1.48, 1.3, 13.36], [4.27, 1.3, 13.36], [2.88, 5.74, 14.06], [2.88, 4.2, 14.78], [5.75, 7.49, 15.07], [2.88, 6.95, 15.27], [0.0, 2.38, 15.68], [2.88, 1.84, 15.88], [0.0, 5.14, 16.17], [0.0, 3.59, 16.9], [1.4, 0.2, 17.59], [4.35, 0.2, 17.59], [2.88, 5.72, 17.73], [4.35, 3.41, 17.87], [1.4, 3.41, 17.87], [0.0, 0.02, 18.57], [5.74, 6.28, 19.21], [2.87, 1.75, 19.64], [0.01, 1.19, 19.84], [2.87, 4.46, 20.15], [5.74, 3.95, 20.33], [2.84, 7.23, 20.66], [2.85, 5.68, 21.37], [4.26, 2.23, 22.18], [1.55, 2.15, 22.37], [-0.03, 7.76, 22.35], [1.39, 5.45, 22.22], [4.29, 5.51, 22.25], [2.98, 2.07, 23.3], [3.26, 0.59, 24.17], [5.69, 4.0, 23.86], [3.13, 3.44, 24.37], [2.73, 0.08, 45.92], [1.32, 5.96, 45.92], [5.63, 5.95, 43.95], [4.17, 0.08, 43.95], [2.75, 0.08, 41.96], [1.3, 5.95, 41.96], [5.63, 5.95, 39.96], [4.17, 0.08, 39.96], [2.75, 0.08, 37.96], [1.3, 5.95, 37.96], [5.63, 5.95, 35.96], [4.17, 0.08, 35.96], [2.75, 0.08, 33.96], [1.3, 5.95, 33.96], [5.63, 5.95, 31.96], [4.17, 0.08, 31.96], [2.73, 0.05, 29.95], [1.27, 5.94, 29.95], [5.7, 5.97, 27.88], [4.22, 0.06, 27.98], [2.68, 0.19, 26.07], [1.23, 6.12, 25.75], [3.62, 0.08, 47.17], [0.43, 5.96, 47.17], [2.73, 4.0, 45.92], [1.32, 2.04, 45.92], [5.63, 2.04, 43.95], [4.17, 4.0, 43.95], [2.75, 3.99, 41.96], [1.3, 2.04, 41.96], [5.63, 2.03, 39.96], [4.17, 3.99, 39.96], [2.75, 3.99, 37.96], [1.3, 2.03, 37.96], [5.63, 2.03, 35.96], [4.17, 3.99, 35.96], [2.75, 3.99, 33.96], [1.3, 2.03, 33.96], [5.63, 2.03, 31.96], [4.17, 3.99, 31.96], [2.77, 4.02, 29.94], [1.33, 2.05, 30.0], [5.6, 2.02, 28.09], [4.19, 4.01, 27.92], [2.42, 3.92, 26.18], [0.97, 1.89, 25.98], [3.62, 4.0, 47.17], [0.43, 2.04, 47.17]], "largest_force_eV_per_A": 0.079}, "notes_on_the_results": {"warnings": ["Alone, the slab of Ge has states deep in its gap, as a face that isn't fully reconstructed does. Its bare levels, the dipole and the work may therefore be far from a real surface's, and so may the line-up where the crystals hardly bond."]}, "run_times": ["structure search with the learned potential PET-MAD and D3 (100 atoms): 182 s on 16 vCPUs (AMD EPYC).", "r²SCAN+rVV10 potentials and edges of a bulk crystal in our DFT code, 2 runs (2 to 13 atoms): 3 to 6 s each on 16 vCPUs (AMD EPYC).", "HSE06 band edges of a bulk crystal in our DFT code, 2 runs (2 to 13 atoms): 4 to 21 s each on 16 vCPUs (AMD EPYC).", "r²SCAN+rVV10 relaxation of a slab in our DFT code, 3 runs (48 to 100 atoms): 44 to 372 s each on 16 vCPUs (Intel Xeon).", "r²SCAN+rVV10 single point of a slab in our DFT code, 3 runs (48 to 100 atoms): 39 to 176 s each on 16 vCPUs (Intel Xeon)."]}